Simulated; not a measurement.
{"property": "binding of a point defect to a dislocation", "host": "Au", "host_structure": "fcc", "dislocation": "1/2⟨110⟩ 60° dislocation", "burgers_vector": "1/2⟨110⟩, 2.89 Å long", "line": "⟨110⟩", "glide_plane": "{111}", "defect": "Au vacancy", "series": ["Substitutes for Au, and its vacancy, at the 1/2⟨110⟩ 60° dislocation in Au, by defect", "Au vacancy at the dislocations of Au, by dislocation", "A vacancy at the 1/2⟨110⟩ 60° dislocation in fcc elements, by host"], "definition": "The defect's energy in the perfect crystal less that at its best place found at the core, each over the same cell without it, so that a positive value means attraction. The defect is defined by the atoms added and removed, and may take any shape.", "cell": "A periodic cell of 630 atoms, 8.7 Å long along the line, has two straight dislocations of opposite sign. Each lies 22 Å from the nearest other, and the cell was strained to cancel its mean normal stresses across the line, which leaves shear stresses of up to 0.6 GPa. Like dislocations repeat every 44 Å on a glide plane, which makes a split or spread core narrower than a lone one. One dislocation takes the defect.", "method": "Plane-wave PAW DFT in our DFT code, at 0 K, with no vibrations or spin–orbit coupling. Every run has a cutoff of 330 eV (the middle of its fade, and below the program's default for many elements), with our DFT code's larger frozen core for Au, and Gaussian smearing of 0.25 eV. PBEsol relaxed the structures, at its own lattice. The values in r²SCAN and RPBE are single points on those, scaled to each one's own volume. Each supercell's energy follows our DFT code's search for lower electronic states, magnetic ones included. The reference is a perfect supercell of 243 atoms with the same length along the line. Forces are under 0.02 eV/Å, with the atoms over 12 Å across the line from the defect held, on a 1×1×2 k-mesh that is shifted by a quarter step. Half-shifted meshes of 2×2×7 and 3×3×7 in the two cells, run from the same moments with no new search, change PBEsol's binding by +0.04 eV, which is added to each method's value. They also decide between places within 0.08 eV.", "search": "At the core the learned potential PET-MAD made 41 relaxations, from unlike sites and from random leaps. DFT relaxed 3 structures: the lowest of those and some sites picked for their strain or bonding. The perfect crystal was searched likewise, with 1 in DFT.", "known_errors": "This kind of calculation narrowly missed its check against measurements. r²SCAN gave 9 of 13 bindings within a factor of 1.5 (median error 18%), while H in Al, N in Fe, O in Ta and Ag in Al were 36 to 70% too weak. Differences between like cases had 13 of 16 signs right, but a median error of 53%, where 50% was allowed. That covers only the hosts Al, Fe, Ni, Cu, Ag, Ta and W. In a test with embedded-atom potentials, this cell bound a vacancy 15% more strongly in Al and 26% more strongly in Cu than a cell over twice as wide. In 5 DFT repeats, a line at least half as long again changed the binding by 0.015 eV (3%) on average. In 11 random cases, a search twice as wide and from another seed changed none by over 0.03 eV (3%). On nine bindings in Al, Cu, Mo and W, eight of them in smaller cells, r²SCAN in VASP differed by 0.012 eV (2%) on average, and by at most 0.035 eV (9%). On 27 in Al, Nb and Ta it differed by 0.029 eV (4%) on average, and most for Fe, whose moments differed too: by 0.12 eV (14%) in Ta, and by 0.23 eV in Nb, where our DFT code found no binding. In 58 tests of r²SCAN, PBEsol and RPBE on small cells, these settings gave forces within 0.5% of those at 600 eV with the default cores.", "binding_energy_eV": {"PBEsol": 0.08, "r²SCAN": 0.04, "RPBE": 0.03}, "agreement": "At least one is within 0.03 eV of zero, so the sign is unsure. They span 0.05 eV, or 100% of their mean size.", "by_place": {"about": "PBEsol's binding at each unlike place that it relaxed, on the relaxations' mesh, plus the finer meshes' change of the best place's binding. So the other rows can be 0.1 eV off.", "columns": ["x from the core's middle (Å)", "y", "the clean site's volume (% over the crystal's)", "nearest atoms", "binding (eV)"], "rows": [[-3.4, -0.3, -1.3, "11 Au at 2.63–2.91 Å from the defect's middle", 0.08], [-5.8, -0.3, -1.2, "11 Au at 2.63–2.91 Å from the defect's middle", 0.07], [-15.5, 0.1, -0.1, "12 Au at 2.76–2.90 Å from the defect's middle", 0.02, "between the dislocations"]]}, "structures_in_PBEsol": {"about": "Of the main states. Atoms are given in Å from the middle of the defect, with z along the line, and at the core y normal to {111}. The crystal's nearest neighbours are 2.89 Å apart.", "clean_core": {"atoms_unlike_the_crystal's_by_common_neighbour_analysis_in_2.89_ang_of_line": {"hcp": 7, "other": 5}}, "at_the_core": {"ang_from_the_core's_middle": 3.5, "side": "the extra half-plane's (compressed)", "clean_site's_Voronoi_volume_percent_over_the_crystal's": -1.3, "nearest_atoms": "11 Au at 2.63–2.91 Å from the defect's middle", "ang_off_its_site": 0.0, "host_atoms_that_moved_over_0.3_bonds": 0, "moment_added_to_the_cell_muB": 0.0, "atoms": ["Au -2.24 0.05 -1.37", "Au 2.26 0.05 1.36", "Au -2.26 0.04 1.42", "Au 2.27 0.05 -1.42", "Au 0.19 2.31 -1.38", "Au 0.19 2.33 1.44", "Au 0.73 -2.35 1.34", "Au 0.01 -0.02 2.87", "Au 0.01 -0.03 -2.87", "Au -1.66 -2.35 -0.04", "Au 0.73 -2.38 -1.50", "Au -2.44 2.46 0.06", "Au 2.82 2.44 0.01", "Au 3.15 -2.36 -0.12", "Au -1.68 -2.39 2.83", "Au -1.68 -2.40 -2.92"]}, "in_the_perfect_crystal": {"nearest_atoms": "12 Au at 2.80–2.85 Å from the defect's middle", "moment_added_to_the_cell_muB": 0.0, "atoms": ["Au 0.00 0.00 -2.80", "Au 0.82 -2.30 -1.39", "Au -1.63 -2.30 0.02", "Au -2.45 0.00 -1.40", "Au -0.82 2.31 -1.40", "Au 1.63 2.30 0.02", "Au 2.45 0.00 -1.40", "Au -0.81 2.30 1.44", "Au 0.82 -2.31 1.44", "Au -2.45 0.00 1.44", "Au 2.45 0.00 1.44", "Au 0.00 0.00 2.85", "Au -1.65 -2.34 -2.86", "Au 1.66 2.34 -2.86", "Au -3.32 2.34 0.02", "Au 3.32 -2.34 0.02", "Au 1.66 2.34 2.90", "Au -1.66 -2.34 2.90"]}}, "run_times": ["PBEsol relaxation of the host alone in the dipole's cell, with a search for lower electronic states, in our DFT code (630 atoms): 240 s on one H200.", "a search of a defect's sites and shapes, with the learned potential PET-MAD, 2 runs (243 to 630 atoms): 118 to 134 s each on 16 vCPUs (AMD EPYC, Intel Xeon).", "PBEsol relaxation of the defect in the dipole's cell, with a search for lower electronic states, in our DFT code, 3 runs (629 atoms): 146 to 148 s each on one H100.", "PBEsol single point of the host alone in the dipole's cell, on a finer mesh, in our DFT code (630 atoms): 78 s on one H200.", "PBEsol single point of the defect in the dipole's cell, on a finer mesh, in our DFT code, 2 runs (629 atoms): 156 to 170 s each on one H100.", "r²SCAN single point of the defect in the dipole's cell, with a search for lower electronic states, in our DFT code (629 atoms): 213 s on one H100.", "r²SCAN single point of the host alone in the dipole's cell, with a search for lower electronic states, in our DFT code (630 atoms): 214 s on one H100.", "RPBE single point of the defect in the dipole's cell, with a search for lower electronic states, in our DFT code (629 atoms): 134 s on one H100.", "RPBE single point of the host alone in the dipole's cell, with a search for lower electronic states, in our DFT code (630 atoms): 135 s on one H100.", "PBEsol relaxation of the host alone in the perfect supercell, with a search for lower electronic states, in our DFT code (243 atoms): 644 s on 16 vCPUs (AMD EPYC).", "PBEsol relaxation of the defect in the perfect supercell, with a search for lower electronic states, in our DFT code (242 atoms): 26 s on one H100.", "PBEsol single point of the host alone in the perfect supercell, on a finer mesh, in our DFT code (243 atoms): 26 s on one H100.", "PBEsol single point of the defect in the perfect supercell, on a finer mesh, in our DFT code (242 atoms): 26 s on one H100.", "r²SCAN single point of the defect in the perfect supercell, with a search for lower electronic states, in our DFT code (242 atoms): 32 s on one H100.", "r²SCAN single point of the host alone in the perfect supercell, with a search for lower electronic states, in our DFT code (243 atoms): 846 s on 16 vCPUs (AMD EPYC).", "RPBE single point of the defect in the perfect supercell, with a search for lower electronic states, in our DFT code (242 atoms): 21 s on one H100.", "RPBE single point of the host alone in the perfect supercell, with a search for lower electronic states, in our DFT code (243 atoms): 603 s on 16 vCPUs (AMD EPYC)."]}